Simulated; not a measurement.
{"material": "P6₃/mmc GaSe(0001) on P3₁21 AlPO₄(0001)", "family": "junctions of semiconductors and insulators", "design": {"substrate": "AlPO4", "film": "GaSe P6_3/mmc", "fit": 1}, "method": "One abrupt interface between two stoichiometric slabs in vacuum, at 0 K, with the film strained to the substrate. Indices are on the axes of each space group's standard setting. Each crystal was relaxed beforehand in r²SCAN+rVV10 in VASP. The learned potential PET-MAD ranked its faces and endings, and with D3 chose the arrangement, and but for magnetic metals and some other magnets set the film's thinning and inner displacements and each slab's far face, which DFT holds as they are. r²SCAN+rVV10 in our DFT code (PAW, 480 eV, dipole correction) relaxed up to 6 Å on each side of the interface, and the same atoms of each slab alone, for up to three pairs of endings. The values are those of the pair with the highest work of separation less the cost of its two cuts, which is the potential's less what the bare slabs gain in DFT. Band edges are those of the unstrained bulk crystals in HSE06, plus any spin–orbit shift from r²SCAN in VASP, lined up by the atoms' potentials in each slab's middle, and followed to the interface along any field there.", "check_against_measurements": {"summary": "The valence offsets were compared with published measurements on 103 pairs, whatever face was measured, and the conduction offsets on 40, many of them derived from measured gaps. They were 0.91 and 0.93 eV off (root mean square). Half of the valence offsets were within 0.38 eV, but 19 missed by over 1 eV, and the worst by 3.9 eV. Sorted afterwards, those with a face that is said to be made neutral by a partly filled plane, or with a warning of a field, did no better than predicting no change, and those with a gap of over 6 eV were about 1.2 eV off. The work and the dipole are unchecked. About a fifth of the library was added after this comparison: most of its magnets, ordered alloys and semimetals, every crystal of over 24 atoms, and those with Pr, Nd or a noble gas.", "properties": {"valence offset": {"bar": "missed, with a mean error in a change of 0.92 eV, against a bar of 0.35 and 1.76 for predicting no change", "least_change_taken_as_resolved": "0.95 eV"}, "conduction offset": {"bar": "missed, with a mean error in a change of 0.70 eV, against a bar of 0.35 and 1.42 for predicting no change", "least_change_taken_as_resolved": "0.95 eV"}}}, "warnings": ["Nothing tests how far the two crystals would react in time, or whether this interface could be grown. Other faces, endings or oxygen contents can give very different values."], "caution": "Some of these results are doubtful; see the notes after them.", "substrate": {"formula": "AlPO4", "space_group": "P3_121", "lattice_lengths_A": [4.892, 4.892, 10.883], "face": "(0001)", "cells_in_the_ending": 2, "outer_planes_before_relaxing": "Al, O₂ at 0.7 Å, O₂ at 1.3 Å, P₂ at 1.8 Å", "on_the_relaxed_bare_face": "each element's outermost atom lies at a depth of 0.0 Å for O, 0.7 Å for Al and 1.2 Å for P", "hse06_gap_eV": 7.84, "r2scan_rvv10_gap_without_spin_orbit_coupling_eV": 6.56, "spin_orbit_coupling_included": false, "bare_ionisation_energy_eV": 9.26, "bare_electron_affinity_eV": 1.41}, "film": {"formula": "GaSe", "space_group": "P6_3/mmc", "lattice_lengths_A": [3.757, 3.757, 16.024], "face": "(0001)", "cells_in_the_ending": 1, "outer_planes_before_relaxing": "Se, Ga at 1.2 Å", "on_the_relaxed_bare_face": "each element's outermost atom lies at a depth of 0.0 Å for Se and 1.2 Å for Ga", "note": "The lattice lengths are the unstrained crystal's, and the bare levels the strained film's.", "hse06_gap_eV": 1.79, "r2scan_rvv10_gap_without_spin_orbit_coupling_eV": 1.41, "spin_orbit_coupling_included": true, "bare_ionisation_energy_eV": 5.4, "bare_electron_affinity_eV": 3.6}, "fit": "7 cells of GaSe(0001) on 4 of AlPO₄(0001), with [1-540] along [11-20], in 82.9 Å² and 228 atoms; the film is strained by −1.6% and −1.6% in the plane and +1.1% along its normal", "values": {"valence_offset_eV": 3.02, "conduction_offset_eV": -3.02, "work_of_separation_J_per_m2": 0.32, "shortest_distance_across_A": 2.73, "interface_dipole_eV": -0.84, "alignment": "straddling (type I), with the lower conduction edge in GaSe and the higher valence edge in GaSe"}, "standard_errors": {}, "definitions": {"valence_offset_eV": "The film's valence edge less the substrate's.", "conduction_offset_eV": "The film's conduction edge less the substrate's.", "work_of_separation_J_per_m2": "The energy to part the interface into two relaxed slabs, with the film still strained.", "shortest_distance_across_A": "The shortest distance between an atom of the substrate and one of the film.", "interface_dipole_eV": "How far joining raises the film's levels against the substrate's, from where a common vacuum level puts them."}, "search": ["the learned potential PET-MAD, with D3's dispersion, relaxed 32 placings, and has a work of separation of 0.33 J/m² for this one", "AlPO₄(0001) is made neutral by a partly filled outer plane, and ends, before relaxing and in 2 cells of its face, in Al, O₂ at 0.7 Å, O₂ at 1.3 Å, P₂ at 1.8 Å", "GaSe ends, before relaxing and in one cell of its face, in Se, Ga at 1.2 Å"], "other_endings": [], "bonding": "shortest distance across 2.73 Å (Se–O, the film's atom first); contacts within 1.17 times their covalent radii and 0.7 Å of both atoms' shortest: Se–Al 1.2 per nm² at 2.74 Å", "structure": {"cell_A": [[-9.784, 0.0, 0.0], [4.892, -8.473, 0.0], [0.0, 0.0, 57.6]], "symbols": "Al O O O O P P O O O O Al Al O O O O P P O O O O Al Al O O O O P P O O O O Al Al O O O O P P O O O O Al Al O O O O P P O O O O Al Al O O O O P P O O O O Al Al O O O O P P O O O O Al Al O O O O P P O O O O Al Al O O O O P P O O O O Al Al O O O O P P O O O O Al Al O O O O P P O O O O Al Al O O O O P P O O O O Al Se Ga Ga Se Se Ga Ga Se Se Ga Ga Se Se Ga Ga Se Se Ga Ga Se Se Ga Ga Se Se Ga Ga Se Se Ga Ga Se Se Ga Ga Se Se Ga Ga Se Se Ga Ga Se Se Ga Ga Se Se Ga Ga Se Se Ga Ga Se Se Ga Ga Se Se Ga Ga Se Se Ga Ga Se Se Ga Ga Se Se Ga Ga Se Se Ga Ga Se Se Ga Ga Se", "substrate_atoms": 144, "positions_from_the_learned_potential_A": [[1.74, -3.34, 8.0], [0.48, -3.97, 6.91], [-4.81, -4.04, 6.66], [-1.26, -5.64, 8.01], [-5.96, -5.86, 8.04], [-0.47, -4.42, 8.07], [-5.18, -4.5, 7.98], [-1.17, -3.16, 8.61], [-3.87, -7.63, 8.61], [0.85, -4.55, 9.15], [-4.12, -4.65, 9.1], [-1.2, -1.93, 9.83], [-3.58, -6.18, 9.79], [0.33, -1.72, 10.63], [-2.1, -5.99, 10.62], [-2.23, -2.43, 11.13], [-4.7, -6.68, 11.06], [1.26, -2.26, 11.7], [-3.62, -2.27, 11.71], [0.79, -3.62, 12.24], [-4.1, -3.62, 12.24], [-1.15, -5.51, 12.87], [-6.05, -5.51, 12.87], [-0.19, -4.24, 13.54], [-5.08, -4.24, 13.54], [-1.15, -2.96, 14.21], [-3.6, -7.2, 14.21], [0.79, -4.85, 14.84], [-4.1, -4.85, 14.84], [-1.13, -1.95, 15.35], [-3.57, -6.19, 15.35], [0.29, -1.74, 15.86], [-2.15, -5.98, 15.86], [-1.99, -2.48, 16.5], [-4.43, -6.72, 16.5], [1.32, -2.28, 17.17], [-3.57, -2.28, 17.17], [0.7, -3.76, 17.84], [-4.2, -3.76, 17.84], [-1.08, -5.36, 18.47], [-5.98, -5.36, 18.47], [-0.19, -4.24, 18.98], [-5.08, -4.24, 18.98], [-1.08, -3.11, 19.49], [-3.53, -7.35, 19.49], [0.7, -4.72, 20.13], [-4.2, -4.72, 20.13], [-1.13, -1.95, 20.79], [-3.57, -6.19, 20.79], [0.46, -1.76, 21.46], [-1.99, -5.99, 21.46], [-2.15, -2.49, 22.1], [-4.6, -6.73, 22.1], [-8.43, -2.15, 22.63], [-3.55, -2.17, 22.65], [0.81, -3.44, 23.22], [-4.11, -3.41, 23.34], [-1.2, -5.45, 23.69], [-6.0, -5.32, 23.63], [-0.33, -4.12, 24.28], [-5.26, -4.08, 24.53], [-1.5, -3.09, 25.08], [-3.39, -6.71, 25.27], [0.62, -4.84, 25.57], [-4.06, -4.34, 25.93], [-1.38, -2.26, 26.38], [-3.35, -5.74, 26.48], [-0.18, -2.86, 27.16], [-1.87, -5.35, 26.79], [-2.53, -2.53, 27.39], [-4.12, -6.13, 27.67], [-4.18, -2.89, 27.09], [4.19, -7.57, 8.0], [2.93, -8.21, 6.91], [-2.36, -8.27, 6.66], [-3.71, -1.41, 8.01], [-8.4, -1.63, 8.04], [-2.92, -0.18, 8.07], [-7.62, -0.27, 7.98], [1.28, -7.39, 8.61], [-6.31, -3.4, 8.61], [-1.59, -0.31, 9.15], [-6.57, -0.41, 9.1], [1.24, -6.17, 9.83], [-6.03, -1.94, 9.79], [2.77, -5.96, 10.63], [-4.55, -1.75, 10.62], [0.22, -6.67, 11.13], [-7.14, -2.45, 11.06], [3.71, -6.5, 11.7], [-1.18, -6.51, 11.71], [3.24, -7.86, 12.24], [-1.66, -7.86, 12.24], [-3.6, -1.27, 12.87], [-8.49, -1.27, 12.87], [-2.63, 0.0, 13.54], [-7.53, 0.0, 13.54], [1.29, -7.2, 14.21], [-6.05, -2.96, 14.21], [-1.66, -0.62, 14.84], [-6.55, -0.62, 14.84], [1.32, -6.19, 15.35], [-6.02, -1.95, 15.35], [2.74, -5.98, 15.86], [-4.6, -1.74, 15.86], [0.46, -6.72, 16.5], [-6.88, -2.48, 16.5], [3.76, -6.52, 17.17], [-1.13, -6.52, 17.17], [3.14, -7.99, 17.84], [-1.75, -7.99, 17.84], [-3.53, -1.12, 18.47], [-8.42, -1.12, 18.47], [-2.64, -0.0, 18.98], [-7.53, -0.0, 18.98], [1.36, -7.35, 19.49], [-5.98, -3.11, 19.49], [-1.75, -0.48, 20.13], [-6.64, -0.48, 20.13], [1.32, -6.19, 20.79], [-6.02, -1.95, 20.79], [2.9, -5.99, 21.46], [-4.43, -1.76, 21.46], [0.29, -6.73, 22.1], [-7.04, -2.49, 22.1], [-6.0, -6.46, 22.63], [-1.13, -6.51, 22.6], [3.34, -7.72, 23.35], [-1.65, -7.8, 23.23], [-3.44, -1.02, 23.64], [-8.49, -1.05, 23.72], [2.42, -8.47, 24.66], [-2.75, -8.21, 24.54], [1.6, -7.17, 25.51], [-6.34, -2.73, 24.9], [-1.41, -0.8, 25.93], [-6.88, -0.52, 25.95], [1.77, -5.81, 26.2], [-5.98, -1.75, 26.03], [-6.67, -5.22, 26.17], [-4.46, -1.46, 25.97], [1.05, -5.82, 27.6], [-5.95, -2.54, 27.39], [-0.29, -4.7, 27.22], [-0.49, -4.86, 50.94], [0.21, -2.84, 49.76], [0.21, -2.84, 47.32], [-0.48, -4.85, 46.14], [0.21, -2.84, 42.84], [-0.49, -4.85, 41.65], [-0.48, -4.86, 39.22], [0.21, -2.84, 38.03], [-0.49, -4.85, 34.74], [0.2, -2.83, 33.57], [0.2, -2.76, 31.15], [-0.52, -4.81, 30.01], [-7.48, -2.44, 50.94], [-6.78, -0.42, 49.76], [-6.77, -0.42, 47.32], [-7.47, -2.43, 46.14], [-6.78, -0.42, 42.84], [-7.48, -2.43, 41.65], [-7.47, -2.43, 39.22], [-6.77, -0.42, 38.03], [-7.48, -2.43, 34.74], [-6.77, -0.42, 33.57], [-6.76, -0.43, 31.16], [-7.52, -2.42, 29.96], [3.01, -6.07, 50.94], [-6.08, -4.05, 49.76], [-6.08, -4.05, 47.32], [3.01, -6.06, 46.14], [-6.08, -4.05, 42.84], [3.0, -6.06, 41.65], [3.01, -6.07, 39.22], [-6.07, -4.05, 38.03], [3.01, -6.06, 34.74], [-6.08, -4.05, 33.55], [-6.15, -4.05, 31.11], [3.04, -6.06, 29.9], [-4.68, -0.01, 50.94], [0.91, -6.47, 49.76], [0.91, -6.47, 47.32], [-4.68, -0.01, 46.14], [0.91, -6.47, 42.84], [-4.68, -0.01, 41.65], [-4.68, -0.01, 39.22], [0.91, -6.47, 38.03], [-4.68, -0.01, 34.74], [0.91, -6.46, 33.53], [0.96, -6.49, 31.07], [-4.7, -0.01, 29.91], [-3.98, -3.65, 50.94], [-3.28, -1.63, 49.76], [-3.28, -1.63, 47.32], [-3.98, -3.64, 46.14], [-3.29, -1.63, 42.84], [-3.99, -3.64, 41.65], [-3.98, -3.64, 39.22], [-3.28, -1.63, 38.03], [-3.98, -3.64, 34.74], [-3.29, -1.62, 33.55], [-3.29, -1.59, 31.11], [-4.03, -3.62, 29.95], [-3.28, -7.28, 50.94], [-2.58, -5.26, 49.76], [-2.58, -5.26, 47.32], [-3.28, -7.27, 46.14], [-2.59, -5.26, 42.84], [-3.29, -7.27, 41.65], [-3.28, -7.28, 39.22], [-2.58, -5.26, 38.03], [-3.28, -7.27, 34.74], [-2.59, -5.25, 33.55], [-2.64, -5.3, 31.1], [-3.25, -7.34, 29.97], [-1.19, -1.22, 50.94], [4.4, -7.68, 49.76], [4.41, -7.68, 47.32], [-1.18, -1.22, 46.14], [4.4, -7.68, 42.84], [-1.19, -1.22, 41.65], [-1.18, -1.22, 39.22], [4.41, -7.68, 38.03], [-1.19, -1.22, 34.74], [4.4, -7.67, 33.56], [-5.36, -7.65, 31.13], [-1.19, -1.18, 29.96]], "relaxed_positions_A": [[1.74, -3.34, 8.0], [0.48, -3.97, 6.91], [-4.81, -4.04, 6.66], [-1.26, -5.64, 8.01], [-5.96, -5.86, 8.04], [-0.47, -4.42, 8.07], [-5.18, -4.5, 7.98], [-1.17, -3.16, 8.61], [-3.87, -7.63, 8.61], [0.85, -4.55, 9.15], [-4.12, -4.65, 9.1], [-1.2, -1.93, 9.83], [-3.58, -6.18, 9.79], [0.33, -1.72, 10.63], [-2.1, -5.99, 10.62], [-2.23, -2.43, 11.13], [-4.7, -6.68, 11.06], [1.26, -2.26, 11.7], [-3.62, -2.27, 11.71], [0.79, -3.62, 12.24], [-4.1, -3.62, 12.24], [-1.15, -5.51, 12.87], [-6.05, -5.51, 12.87], [-0.19, -4.24, 13.54], [-5.08, -4.24, 13.54], [-1.15, -2.96, 14.21], [-3.6, -7.2, 14.21], [0.79, -4.85, 14.84], [-4.1, -4.85, 14.84], [-1.13, -1.95, 15.35], [-3.57, -6.19, 15.35], [0.29, -1.74, 15.86], [-2.15, -5.98, 15.86], [-1.99, -2.48, 16.5], [-4.43, -6.72, 16.5], [1.32, -2.28, 17.17], [-3.57, -2.28, 17.17], [0.7, -3.76, 17.84], [-4.2, -3.76, 17.84], [-1.08, -5.36, 18.47], [-5.98, -5.36, 18.47], [-0.19, -4.24, 18.98], [-5.08, -4.24, 18.98], [-1.08, -3.11, 19.49], [-3.53, -7.35, 19.49], [0.7, -4.72, 20.13], [-4.2, -4.72, 20.13], [-1.13, -1.95, 20.79], [-3.57, -6.19, 20.79], [0.46, -1.76, 21.46], [-1.99, -5.99, 21.46], [-2.15, -2.49, 22.1], [-4.6, -6.73, 22.1], [-8.43, -2.14, 22.63], [-3.56, -2.18, 22.66], [0.81, -3.43, 23.23], [-4.13, -3.4, 23.38], [-1.2, -5.44, 23.68], [-5.98, -5.29, 23.6], [-0.35, -4.1, 24.27], [-5.3, -4.09, 24.59], [-1.51, -3.08, 25.08], [-3.37, -6.68, 25.25], [0.62, -4.82, 25.55], [-4.04, -4.32, 25.96], [-1.38, -2.25, 26.37], [-3.33, -5.73, 26.47], [-0.16, -2.84, 27.13], [-1.85, -5.34, 26.79], [-2.51, -2.52, 27.39], [-4.1, -6.15, 27.65], [-4.17, -2.87, 27.12], [4.19, -7.57, 8.0], [2.93, -8.21, 6.91], [-2.36, -8.27, 6.66], [-3.71, -1.41, 8.01], [-8.4, -1.63, 8.04], [-2.92, -0.18, 8.07], [-7.62, -0.27, 7.98], [1.28, -7.39, 8.61], [-6.31, -3.4, 8.61], [-1.59, -0.31, 9.15], [-6.57, -0.41, 9.1], [1.24, -6.17, 9.83], [-6.03, -1.94, 9.79], [2.77, -5.96, 10.63], [-4.55, -1.75, 10.62], [0.22, -6.67, 11.13], [-7.14, -2.45, 11.06], [3.71, -6.5, 11.7], [-1.18, -6.51, 11.71], [3.24, -7.86, 12.24], [-1.66, -7.86, 12.24], [-3.6, -1.27, 12.87], [-8.49, -1.27, 12.87], [-2.63, 0.0, 13.54], [-7.53, 0.0, 13.54], [1.29, -7.2, 14.21], [-6.05, -2.96, 14.21], [-1.66, -0.62, 14.84], [-6.55, -0.62, 14.84], [1.32, -6.19, 15.35], [-6.02, -1.95, 15.35], [2.74, -5.98, 15.86], [-4.6, -1.74, 15.86], [0.46, -6.72, 16.5], [-6.88, -2.48, 16.5], [3.76, -6.52, 17.17], [-1.13, -6.52, 17.17], [3.14, -7.99, 17.84], [-1.75, -7.99, 17.84], [-3.53, -1.12, 18.47], [-8.42, -1.12, 18.47], [-2.64, 0.0, 18.98], [-7.53, 0.0, 18.98], [1.36, -7.35, 19.49], [-5.98, -3.11, 19.49], [-1.75, -0.48, 20.13], [-6.64, -0.48, 20.13], [1.32, -6.19, 20.79], [-6.02, -1.95, 20.79], [2.9, -5.99, 21.46], [-4.43, -1.76, 21.46], [0.29, -6.73, 22.1], [-7.04, -2.49, 22.1], [-6.0, -6.45, 22.63], [-1.13, -6.51, 22.6], [3.34, -7.71, 23.36], [-1.64, -7.8, 23.23], [-3.44, -1.0, 23.63], [-8.48, -1.04, 23.71], [2.43, -8.46, 24.67], [-2.74, -8.2, 24.54], [1.68, -7.12, 25.52], [-6.29, -2.65, 24.89], [-1.39, -0.79, 25.92], [-6.84, -0.47, 25.96], [1.81, -5.73, 26.15], [-5.94, -1.69, 26.03], [-6.64, -5.09, 26.05], [-4.42, -1.41, 26.01], [1.15, -5.72, 27.58], [-5.94, -2.51, 27.38], [-0.27, -4.68, 27.23], [-0.49, -4.85, 50.92], [0.21, -2.83, 49.73], [0.21, -2.83, 47.3], [-0.49, -4.85, 46.11], [0.21, -2.83, 42.82], [-0.49, -4.85, 41.63], [-0.48, -4.85, 39.2], [0.21, -2.83, 38.01], [-0.49, -4.84, 34.72], [0.2, -2.83, 33.55], [0.2, -2.75, 31.13], [-0.51, -4.81, 29.96], [-7.48, -2.43, 50.92], [-6.78, -0.41, 49.73], [-6.78, -0.41, 47.3], [-7.47, -2.43, 46.11], [-6.78, -0.41, 42.82], [-7.48, -2.43, 41.63], [-7.47, -2.43, 39.2], [-6.78, -0.41, 38.01], [-7.48, -2.42, 34.72], [-6.77, -0.42, 33.55], [-6.76, -0.44, 31.15], [-7.52, -2.42, 29.93], [3.01, -6.06, 50.92], [-6.08, -4.04, 49.73], [-6.08, -4.04, 47.3], [3.01, -6.06, 46.11], [-6.08, -4.04, 42.82], [3.0, -6.06, 41.63], [3.01, -6.06, 39.2], [-6.08, -4.04, 38.01], [3.0, -6.06, 34.72], [-6.08, -4.04, 33.53], [-6.14, -4.04, 31.09], [3.06, -6.07, 29.89], [-4.68, -0.01, 50.92], [0.91, -6.46, 49.73], [0.91, -6.46, 47.3], [-4.68, -0.01, 46.11], [0.9, -6.46, 42.82], [-4.69, -0.01, 41.63], [-4.68, -0.01, 39.2], [0.91, -6.46, 38.01], [-4.68, -0.0, 34.72], [0.91, -6.46, 33.51], [0.97, -6.49, 31.06], [-4.69, -0.01, 29.89], [-3.98, -3.64, 50.92], [-3.28, -1.62, 49.73], [-3.28, -1.62, 47.3], [-3.98, -3.64, 46.11], [-3.29, -1.62, 42.82], [-3.99, -3.64, 41.63], [-3.98, -3.64, 39.2], [-3.28, -1.62, 38.01], [-3.98, -3.63, 34.72], [-3.29, -1.62, 33.53], [-3.28, -1.59, 31.09], [-4.03, -3.62, 29.9], [-3.28, -7.27, 50.92], [-2.59, -5.25, 49.73], [-2.58, -5.25, 47.3], [-3.28, -7.27, 46.11], [-2.59, -5.25, 42.82], [-3.29, -7.27, 41.63], [-3.28, -7.27, 39.2], [-2.58, -5.25, 38.01], [-3.29, -7.27, 34.72], [-2.59, -5.24, 33.52], [-2.64, -5.3, 31.07], [-3.25, -7.34, 29.96], [-1.19, -1.22, 50.92], [4.4, -7.67, 49.73], [4.41, -7.67, 47.3], [-1.18, -1.22, 46.11], [4.4, -7.67, 42.82], [-1.19, -1.22, 41.63], [-1.18, -1.22, 39.2], [4.41, -7.67, 38.01], [-1.19, -1.21, 34.72], [4.4, -7.67, 33.54], [-5.36, -7.65, 31.13], [-1.18, -1.17, 29.94]], "largest_force_eV_per_A": 0.069}, "notes_on_the_results": {"warnings": ["AlPO₄'s bare levels, and so the dipole, are those of its partly filled plane, and may be far from a real surface's. So may the line-up, where the crystals hardly bond.", "The joined cell has rearranged, moving an atom of Al in AlPO₄ by 2.2 Å, and another search could end elsewhere.", "Alone, the slab of AlPO₄ has rearranged, moving an atom of Al by 2.3 Å, much as in the joined cell. Its bare levels are that slab's, and the work is measured against it."]}, "run_times": ["structure search with the learned potential PET-MAD and D3 (228 atoms): 820 s on 16 vCPUs (AMD EPYC).", "r²SCAN+rVV10 potentials and edges of a bulk crystal in our DFT code, 2 runs (8 to 18 atoms): 5 to 7 s each on 16 vCPUs (AMD EPYC, Intel Xeon).", "HSE06 band edges of a bulk crystal in our DFT code, 2 runs (8 to 18 atoms): 7 to 13 s each on 16 vCPUs (AMD EPYC).", "r²SCAN+rVV10 relaxation of a slab in our DFT code, 3 runs (84 to 228 atoms): 107 to 1,643 s each on 16 vCPUs (Intel Xeon).", "r²SCAN+rVV10 single point of a slab in our DFT code (228 atoms): 325 s on 60 vCPUs (Intel Xeon).", "r²SCAN+rVV10 single point of a slab in our DFT code, 2 runs (84 to 144 atoms): 108 to 323 s each on 16 vCPUs (AMD EPYC, Intel Xeon)."]}